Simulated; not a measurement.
{"property": "nucleation of a metal on a surface: a small cluster, flat against heaped", "metal": "Nb", "atoms": 2, "substrate": "α-cristobalite SiO₂(101) with 2.4 OSiMe₃ and 2.4 OH per nm²", "series": ["Nb clusters on α-cristobalite SiO₂(101) with 2.4 OSiMe₃ and 2.4 OH per nm², by the number of atoms", "Clusters of 2 atoms on α-cristobalite SiO₂(101) with 2.4 OSiMe₃ and 2.4 OH per nm², by the metal", "Clusters of 2 Nb atoms, by the substrate"], "slab": "The slab was cut from the bulk crystal, with two sheets of tetrahedra. Its lowest layers are held at the bulk's places, and their cut bonds are capped with H. Its top was annealed with the learned potential PET-MAD-S 1.6, and r²SCAN+rVV10 then chose among several forms. SiMe₃ took the place of H in half of the silanols. Its cell has 160 atoms. The groups are crowded, and this is one of several ways to place them.", "method": "Plane-wave PAW DFT, with a dipole correction, a 2×2 k-mesh and 0.03 eV of Gaussian smearing, from which the energies are extrapolated to none. r²SCAN+rVV10 (cutoff 570 eV) chose the structures. PBEsol (510 eV) and rev-vdW-DF2 (510 eV) relaxed those again wherever they give a value, with no wider search. All are on r²SCAN+rVV10's lattice. HSE06+D3(BJ) (510 eV) gives single points on r²SCAN+rVV10's structures. In the DFT code each final energy had a search for lower electronic states with collinear spins, which doesn't try every magnetic order. There is no spin–orbit, zero-point or thermal term, and no vibrations were calculated. The free atom is in each method's lowest state, which needn't be the real atom's.", "search": "The learned potentials PET-MAD-S v1.6.0 and PET-OMat-S v1.0.0 (with D3) and a third one relaxed 406 random, grown and altered starts, some of them as deep as the lone adatom, and any that split or came within 4.3 Å of its periodic image was dropped. r²SCAN+rVV10 at 450 eV on a 1×1 k-mesh shifted off Γ began to relax 33 of their low structures, and went on with 9, of which 4 had the full settings. A potential also chose some of the relaxations' steps, but every structure here ends on DFT's own forces (at most 0.06 eV/Å, or 0.08 in the other relaxed methods).", "definitions": "A cluster is heaped if an atom sits on top of others, or stands over 1.2 Å above one and clearly further from the slab, so an upright one counts. Any other is called flat, and can be tilted, puckered or even three-dimensional. Either may be a saddle. One under which a bond of the slab has parted counts apart, as reacted. Reactions, alloying and defects weren't searched for. But for their difference, the energies are of the lower of flat and heaped, and a positive binding is a gain.", "known_errors": "This method missed our own marks against measurements. In r²SCAN+rVV10, dimers' binding on metals had a median error of 47% (0.09 eV; always guessing the measured median gives 34%), too strong in 6 of 14, with the right sign in 10 of 11 changes over 0.1 eV. Lone atoms' binding, nearly all on metals, had a median error of 26% (0.53 eV; always guessing the measured median gives 15%), too strong in 21 of 26, with the right sign in 48 of 62 changes over 0.1 eV. Whether the flat cluster of six is the lower gave the observed wetting in 50 of 59 pairs, and wrongly said 'wets' in 9 and 'does not wet' in 0, while guessing that metals alone are wetted gets 50. No nitride, silica or passivated face was among these. A search of twice the effort from another seed, on 25 random pairs of this sort, ended over 0.1 eV lower for 8 of 129 structures and as much higher for 1 (by at most 1.2 eV, or 11% of that one's binding against free atoms). It found 6 forms that the first hadn't, and missed 3. With a denser mesh (and a metal one layer thicker) or a wider sheet, the binding per atom of 12 clusters of four against free atoms moved by at most 0.09 eV (2%). Heaped less flat moved by at most 0.11 eV (10% of its mean size), but for one case whose new search missed the lowest heap, by 2.0 eV.", "doubts": ["Some of these results are doubtful; see the notes after them."], "note": "Its flat form's atoms differ in height by 1.1 Å, so that form isn't a level layer.", "energies_eV": {"heaped less flat, for the whole cluster (positive if flat is lower)": {"r²SCAN+rVV10": 0.31, "rev-vdW-DF2": 0.34, "HSE06+D3(BJ)": 0.17}, "binding per atom, against lone adatoms": {"r²SCAN+rVV10": 1.5, "rev-vdW-DF2": 2.17, "HSE06+D3(BJ)": 1.38}, "binding of the last atom, against a lone adatom": {"r²SCAN+rVV10": 3.01, "rev-vdW-DF2": 4.34, "HSE06+D3(BJ)": 2.77}, "energy per atom over the bulk metal": {"r²SCAN+rVV10": 4.23, "rev-vdW-DF2": 4.17}, "binding per atom, against free atoms": {"r²SCAN+rVV10": 2.53, "rev-vdW-DF2": 3.17, "HSE06+D3(BJ)": 2.46}}, "agreement_on_the_sign": {"heaped less flat, for the whole cluster (positive if flat is lower)": "all 3 methods agree", "binding per atom, against lone adatoms": "all 3 methods agree"}, "changes_of_form": ["In PBEsol the flat cluster reacted with the surface."], "reacted_over_the_lowest_intact_in_r²SCAN+rVV10_eV": -3.14, "structures_in_r²SCAN+rVV10": {"surface_cell_ang": [[12.86, 0.0], [-2.05, 12.69]], "flat": {"shape": "a line", "raised_atoms": 0, "distances_between_neighbours_ang": [2.11], "each_atom's_nearest_in_the_slab_ang": ["O 2.35, O 2.37, H 2.46", "H 2.20, H 2.24, H 2.30, H 2.35, H 2.46, C 2.72, C 2.75, O 2.87"], "heights_over_the_clean_slab's_highest_atom_but_H_ang": [-2.24, -1.12], "largest_move_of_a_slab_atom_but_H_ang": 0.98, "bader_charge_e": 0.6, "atoms'_Hirshfeld_moments_muB": [1.0, -1.0], "moment_of_the_cell_muB": 0.0, "highest_filled_and_lowest_empty_level_on_the_mesh_from_the_vacuum_eV": [-2.74, -1.31], "binding_within_the_cluster_lifted_off_and_frozen_eV": 3.57, "binding_of_that_frozen_cluster_to_the_slab_eV": 1.48, "distance_to_its_periodic_image_ang": 11.1, "atoms_from_its_middle_ang": ["Nb -0.24 0.86 -0.56", "Nb 0.24 -0.86 0.56"], "nearest_slab_atoms_ang": ["H 1.10 -1.00 -1.46", "H 2.27 -0.15 -0.04", "H -1.38 -2.26 -0.28", "H 2.34 -0.95 1.62", "O 1.63 2.23 -0.96", "O -2.34 1.13 -1.61", "H -1.88 -1.81 1.40", "C 2.91 -0.39 0.85", "C -1.87 -2.62 0.65", "O 1.71 -1.84 -1.70", "H -2.90 1.87 -1.35", "H -1.31 -3.47 1.05", "H 0.52 2.77 1.92", "O -1.35 -0.58 -3.29", "Si 1.75 2.50 -2.58", "Si -2.25 0.74 -3.22", "H 3.20 0.55 1.31"]}, "heaped": {"shape": "a line", "raised_atoms": 1, "distances_between_neighbours_ang": [2.09], "each_atom's_nearest_in_the_slab_ang": ["O 2.42, O 2.68, O 2.70, H 2.75", "H 2.78, H 2.90, H 3.10, H 3.13"], "heights_over_the_clean_slab's_highest_atom_but_H_ang": [-2.33, -0.68], "largest_move_of_a_slab_atom_but_H_ang": 0.61, "bader_charge_e": 0.34, "atoms'_Hirshfeld_moments_muB": [0.7, -0.8], "moment_of_the_cell_muB": 0.0, "highest_filled_and_lowest_empty_level_on_the_mesh_from_the_vacuum_eV": [-3.31, -2.37], "binding_within_the_cluster_lifted_off_and_frozen_eV": 3.59, "binding_of_that_frozen_cluster_to_the_slab_eV": 1.15, "distance_to_its_periodic_image_ang": 11.7, "atoms_from_its_middle_ang": ["Nb -0.62 0.20 -0.82", "Nb 0.62 -0.20 0.82"], "nearest_slab_atoms_ang": ["O -0.70 2.43 -1.75", "O -0.73 -1.66 -2.75", "O 0.34 0.64 -3.31", "H -3.17 0.24 0.18", "H 2.42 -0.35 -1.28", "H 0.98 -3.08 0.72", "H -0.19 3.13 -1.32", "H -1.40 -2.42 1.60", "Si -0.51 2.02 -3.34", "H -3.20 1.90 -0.47", "H 0.71 2.91 0.42", "H 3.27 1.56 1.25", "Si 0.25 -0.91 -3.82", "C -3.63 1.23 0.28"]}, "reacted": {"shape": "a line", "distances_between_neighbours_ang": [2.38], "each_atom's_nearest_in_the_slab_ang": ["H 1.84, H 1.89, O 2.21, O 2.45, O 2.49, O 2.52", "H 1.87, H 1.93, O 2.24, C 2.24"], "heights_over_the_clean_slab's_highest_atom_but_H_ang": [-2.86, -1.72], "slab_bonds_parted": {"C–H": 1, "H–O": 1}, "largest_move_of_a_slab_atom_but_H_ang": 2.01, "bader_charge_e": 2.45, "atoms'_Hirshfeld_moments_muB": [1.4, -1.4], "moment_of_the_cell_muB": 0.0, "highest_filled_and_lowest_empty_level_on_the_mesh_from_the_vacuum_eV": [-2.94, -1.26], "distance_to_its_periodic_image_ang": 10.8, "atoms_from_its_middle_ang": ["Nb -0.16 1.03 -0.57", "Nb 0.16 -1.03 0.57"], "nearest_slab_atoms_ang": ["H -1.36 -0.32 -0.27", "H 0.72 0.75 1.08", "O 1.43 -0.38 -1.15", "C -1.40 -2.62 0.87", "H 2.32 -0.53 1.29", "H -1.09 -2.97 -0.14", "O -2.12 2.43 -1.01", "O -1.44 0.67 -2.68", "O 1.42 2.99 -0.56", "H 2.68 -2.09 0.43", "H -1.11 -3.40 1.58", "C 2.97 -1.42 1.25", "H -2.24 3.36 -0.75", "Si -2.41 1.98 -2.57", "H 0.77 -4.24 0.86", "H 2.90 -1.95 2.20", "Si 1.39 -1.17 -2.54", "Si 1.49 3.58 -2.08"]}}, "states_in_HSE06+D3(BJ)": {"flat": {"moment_of_the_cell_muB": 0.0, "highest_filled_and_lowest_empty_level_on_the_mesh_from_the_vacuum_eV": [-3.03, -1.07]}, "heaped": {"moment_of_the_cell_muB": 0.0, "highest_filled_and_lowest_empty_level_on_the_mesh_from_the_vacuum_eV": [-3.43, -1.88]}, "clean slab": {"band_edges_from_the_vacuum_on_a_2x2_mesh_through_Gamma_eV": [-7.51, -0.78]}, "D3's_part_of_heaped_less_flat_which_can_jump_with_coordination_eV": 0.05}, "lone_adatom": {"binding_against_the_free_atom_eV": {"r²SCAN+rVV10": 1.02, "PBEsol": 0.94, "rev-vdW-DF2": 1.0, "HSE06+D3(BJ)": 1.07}, "in_r²SCAN+rVV10": {"each_atom's_nearest_in_the_slab_ang": ["O 2.30"], "heights_over_the_clean_slab's_highest_atom_but_H_ang": [-1.72], "largest_move_of_a_slab_atom_but_H_ang": 0.22, "bader_charge_e": 0.21, "atoms'_Hirshfeld_moments_muB": [4.3], "moment_of_the_cell_muB": 5.0, "highest_filled_and_lowest_empty_level_on_the_mesh_from_the_vacuum_eV": [-3.05, -1.76]}}, "free_atom's_unpaired_electrons": {"r²SCAN+rVV10": 5.0, "PBEsol": 5.0, "rev-vdW-DF2": 5.0, "HSE06+D3(BJ)": 5.0}, "bulk_metal_cohesive_energy_eV": {"r²SCAN+rVV10": 6.76, "PBEsol": 7.7, "rev-vdW-DF2": 7.34}, "clean_slab_in_r²SCAN+rVV10": {"band_edges_from_the_vacuum_on_a_2x2_mesh_through_Gamma_eV": [-6.86, -0.93]}, "notes_on_the_results": {"doubts": ["The lone adatom lies 1.7 Å below the slab's highest atom but H, and so in the surface or a hollow of it.", "Under the flat cluster, a slab atom over 4.5 Å away moved by 0.7 Å, so its energy may include a change of the surface itself.", "An atom of the flat cluster lies 2.2 Å below the slab's highest atom but H, and so in the surface or a hollow of it.", "Under the heaped cluster, a slab atom over 4.5 Å away moved by 0.6 Å, so its energy may include a change of the surface itself.", "An atom of the heaped cluster lies 2.3 Å below the slab's highest atom but H, and so in the surface or a hollow of it.", "With 1 and 2 Nb a reacted structure lies lower in r²SCAN+rVV10, so the intact ones that the energies use are only metastable.", "The program questioned the state or energy of the free atom in PBEsol (fractionally_occupied_shell) and the free atom in rev-vdW-DF2 (fractionally_occupied_shell)."]}, "run_times": ["relaxations with a learned potential, and not DFT, 6 runs (161 to 162 atoms): 1 to 23 s each on one shared H100.", "search for a cluster's structures on the learned potential PET-MAD-S v1.6.0, 2 runs (161 to 162 atoms): 1,652 to 1,768 s each on 8 vCPUs (AMD EPYC, Intel Xeon).", "search for a cluster's structures on the learned potential PET-OMat-S v1.0.0, 2 runs (161 to 162 atoms): 1,014 to 1,652 s each on 8 vCPUs (AMD EPYC).", "r²SCAN+rVV10 points of a first look at a cluster, in the DFT code, 16 runs (161 to 162 atoms): 15 to 22 s each on one H100.", "r²SCAN+rVV10 points of a first look at a cluster (first steps chosen on PET-MAD-S v1.6.0, corrected to them), in the DFT code, 19 runs (161 to 162 atoms): 25 to 54 s each on one H100.", "r²SCAN+rVV10 points of a first look at a cluster (first steps chosen on PET-OMat-S v1.0.0, corrected to them), in the DFT code, 8 runs (161 to 162 atoms): 23 to 33 s each on one H100.", "r²SCAN+rVV10 points that relax a cluster, in the DFT code, 10 runs (161 to 162 atoms): 15 to 28 s each on one H100.", "r²SCAN+rVV10 points that relax a cluster (first steps chosen on PET-MAD-S v1.6.0, corrected to them), in the DFT code, 3 runs (161 to 162 atoms): 28 to 46 s each on one H100.", "r²SCAN+rVV10 points that relax a cluster, with the search for lower states, in the DFT code, 5 runs (161 to 162 atoms): 25 to 132 s each on one H100.", "r²SCAN+rVV10 points that relax a cluster, with the search for lower states (first steps chosen on PET-MAD-S v1.6.0, corrected to them), in the DFT code, 2 runs (161 to 162 atoms): 31 to 59 s each on one H100.", "search for a cluster's structures at the lone adatom's depth, on the learned potential PET-MAD-S v1.6.0, 3 runs (162 atoms): 501 to 689 s each on 16 vCPUs (AMD EPYC, Intel Xeon).", "search for a cluster's structures at the lone adatom's depth, on the learned potential PET-OMat-S v1.0.0, 3 runs (162 atoms): 448 to 465 s each on 16 vCPUs (AMD EPYC).", "PBEsol points that relax a cluster, with the search for lower states, in the DFT code, 5 runs (161 to 162 atoms): 29 to 117 s each on one H100.", "rev-vdW-DF2 points that relax a cluster, with the search for lower states, in the DFT code, 3 runs (161 to 162 atoms): 34 to 79 s each on one H100.", "HSE06+D3(BJ) single point of a cluster on its slab, with the search for lower states, in the DFT code, 3 runs (161 to 162 atoms): 83 to 115 s each on one H100.", "r²SCAN+rVV10 single points of a cluster lifted off its slab, with the search for lower states, in the DFT code, 2 runs (2 atoms): 11 to 12 s each on one H100.", "r²SCAN+rVV10 relaxation of a clean slab (160 atoms): 491 s on 16 vCPUs (Intel Xeon).", "test of whether clusters break a slab's bonds, on the learned potential PET-MAD-S v1.6.0 (164 atoms): 646 s on 4 vCPUs (AMD EPYC).", "test of whether clusters break a slab's bonds, on the learned potential PET-OMat-S v1.0.0 (164 atoms): 459 s on 4 vCPUs (AMD EPYC).", "drawing of a cluster's random starts, 14 runs (161 to 166 atoms): 3 to 5 s each on 4 vCPUs (AMD EPYC).", "r²SCAN+rVV10 points that relax a cluster (first steps chosen on PET-OMat-S v1.0.0, corrected to them), in the DFT code (161 atoms): 29 s on one H100.", "PBEsol relaxation of a clean slab, 2 runs (160 atoms): 266 to 339 s each on 16 vCPUs (Intel Xeon).", "rev-vdW-DF2 relaxation of a clean slab, 2 runs (160 atoms): 228 to 1,029 s each on 16 vCPUs (AMD EPYC, Intel Xeon).", "r²SCAN+rVV10 single point of a clean slab, with the search for lower states, in the DFT code (160 atoms): 132 s on 16 vCPUs (AMD EPYC).", "r²SCAN+rVV10 states of a free atom in the DFT code (1 atoms): 95 s on 8 vCPUs (AMD EPYC).", "r²SCAN+rVV10 relaxation of a bulk metal in the DFT code (1 atoms): 14 s on 8 vCPUs (AMD EPYC).", "r²SCAN+rVV10 single point of a clean slab, for its band edges, in the DFT code (160 atoms): 9 s on one H200.", "PBEsol single point of a clean slab, with the search for lower states, in the DFT code (160 atoms): 150 s on 16 vCPUs (AMD EPYC).", "PBEsol states of a free atom in the DFT code (1 atoms): 17 s on 8 vCPUs (AMD EPYC).", "PBEsol relaxation of a bulk metal in the DFT code (1 atoms): 14 s on 8 vCPUs (AMD EPYC).", "rev-vdW-DF2 single point of a clean slab, with the search for lower states, in the DFT code (160 atoms): 121 s on 16 vCPUs (AMD EPYC).", "rev-vdW-DF2 states of a free atom in the DFT code (1 atoms): 48 s on 8 vCPUs (AMD EPYC).", "rev-vdW-DF2 relaxation of a bulk metal in the DFT code (1 atoms): 13 s on 8 vCPUs (AMD EPYC).", "HSE06+D3(BJ) single point of a clean slab, with the search for lower states, in the DFT code (160 atoms): 59 s on one H200.", "HSE06+D3(BJ) states of a free atom in the DFT code (1 atoms): 251 s on 8 vCPUs (AMD EPYC).", "HSE06+D3(BJ) single point of a clean slab, for its band edges, in the DFT code (160 atoms): 12 s on one H200."]}